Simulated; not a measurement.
{"material": "amorphous Si₇₁Sc₂₉ oxynitride with 18% N", "family": "silicate, aluminate and oxynitride glasses", "design": {"Al": 0, "Mg": 0, "Sr": 0, "La": 0, "Y": 0, "Sc": 29, "Ta": 0, "Ti": 0, "nitrogen": 18}, "nominal_atomic_percent": {"Si": 26.28, "Sc": 10.73, "O": 51.65, "N": 11.34}, "method": "One small cell of this glass, which a learned potential quenched from the melt. r²SCAN in the DFT code relaxed the atoms without spin, in a cell whose volume the potential had set, and HSE06 was run on the result. A gap lies between a cell's highest filled and lowest empty levels at Γ, so tail and defect states count. The formation energy is from the elements' crystals and O₂ and N₂ molecules, with no correction. The quench is many orders of magnitude faster than any real melt's, and the glass has no hydrogen or pores, so a deposited film may be denser or lighter. This composition may crystallise, unmix or lose nitrogen when it is really melted.", "check_against_measurements": "None of these values has been checked against measurements.", "atoms_in_the_cell": {"N": 10, "O": 41, "Sc": 8, "Si": 22}, "shows_crystalline_order": false, "formation_energy_ev_per_atom": -2.678, "r2scan_gap_ev": 3.496, "hse06_gap_ev": 4.639, "relaxation": {"converged": true, "steps": 9, "energy_change_ev": -0.153, "largest_force_left_ev_per_angstrom": 0.02}, "structure_from_the_learned_potential": {"cubic_cell_side_angstrom": 10.218, "positions_angstrom": {"N": [[8.992, 5.27, 5.502], [0.719, 4.608, 4.067], [4.751, 2.655, 0.366], [5.368, 2.231, 7.682], [8.725, 2.696, 3.772], [7.914, 0.146, 3.688], [9.072, 0.908, 5.914], [6.503, 2.088, 5.478], [7.147, 3.232, 1.601], [1.389, 9.638, 5.545]], "O": [[0.365, 1.548, 8.354], [4.479, 6.96, 0.035], [6.103, 0.518, 9.737], [4.525, 3.156, 2.723], [9.762, 3.547, 1.541], [6.003, 9.862, 6.693], [8.154, 2.801, 7.649], [5.865, 5.571, 1.783], [2.309, 6.116, 8.845], [0.73, 8.637, 7.966], [6.939, 7.18, 6.414], [3.304, 4.969, 1.286], [3.467, 9.34, 1.416], [0.911, 6.592, 1.69], [9.283, 8.343, 5.889], [8.032, 5.761, 0.431], [4.0, 7.039, 2.72], [0.962, 4.694, 7.079], [3.688, 8.689, 4.673], [9.845, 6.236, 8.849], [0.83, 9.186, 2.424], [3.4, 8.542, 8.724], [6.668, 9.017, 1.354], [7.734, 7.981, 9.005], [2.482, 0.551, 3.35], [6.107, 8.392, 3.746], [8.436, 0.25, 8.41], [4.671, 6.408, 7.685], [5.734, 0.871, 2.464], [8.965, 1.215, 1.089], [3.858, 0.869, 5.641], [6.32, 4.628, 6.717], [2.078, 2.806, 1.5], [5.018, 6.342, 5.029], [0.983, 4.106, 9.704], [9.348, 8.113, 0.623], [1.477, 0.435, 0.474], [8.149, 5.276, 3.07], [9.247, 7.834, 3.313], [1.166, 6.876, 5.818], [3.663, 0.725, 9.071]], "Sc": [[7.98, 9.871, 0.049], [0.536, 2.271, 0.143], [8.095, 6.921, 4.711], [9.817, 9.725, 4.339], [4.737, 9.249, 0.005], [1.175, 4.691, 2.02], [1.863, 10.108, 8.678], [7.702, 8.977, 7.175]], "Si": [[3.642, 6.965, 8.778], [7.335, 4.954, 1.659], [0.499, 5.364, 5.647], [2.844, 10.073, 4.823], [4.983, 1.642, 9.219], [7.954, 1.493, 4.764], [10.207, 7.831, 2.016], [0.938, 5.265, 8.608], [8.73, 6.951, 9.771], [9.211, 4.326, 4.092], [0.7, 8.343, 6.395], [5.722, 6.115, 6.5], [6.684, 3.065, 6.928], [5.688, 2.379, 1.847], [4.683, 7.614, 4.066], [9.149, 1.442, 7.514], [4.422, 6.158, 1.463], [5.337, 1.065, 6.331], [6.617, 9.724, 2.831], [2.134, 10.076, 1.885], [8.628, 2.501, 2.058], [3.575, 3.33, 1.386]]}}, "structure_relaxed_by_dft": {"cubic_cell_side_angstrom": 10.218, "positions_angstrom": {"N": [[8.989, 5.284, 5.501], [0.72, 4.6, 4.098], [4.762, 2.634, 0.369], [5.369, 2.233, 7.677], [8.747, 2.68, 3.793], [7.895, 0.125, 3.723], [9.03, 0.868, 5.947], [6.498, 2.105, 5.477], [7.163, 3.232, 1.612], [1.385, 9.626, 5.529]], "O": [[0.348, 1.533, 8.373], [4.439, 6.95, 0.044], [6.089, 0.52, 9.764], [4.534, 3.155, 2.726], [9.782, 3.538, 1.559], [5.981, 9.885, 6.681], [8.155, 2.822, 7.619], [5.881, 5.575, 1.768], [2.295, 6.099, 8.797], [0.73, 8.669, 7.957], [6.949, 7.205, 6.401], [3.313, 4.954, 1.293], [3.5, 9.363, 1.422], [0.86, 6.536, 1.702], [9.304, 8.323, 5.869], [8.059, 5.775, 0.436], [3.99, 7.01, 2.728], [0.925, 4.642, 7.073], [3.662, 8.701, 4.643], [9.852, 6.231, 8.836], [0.879, 9.134, 2.417], [3.384, 8.539, 8.716], [6.695, 9.014, 1.357], [7.754, 7.997, 9.001], [2.473, 0.567, 3.332], [6.063, 8.422, 3.731], [8.39, 0.276, 8.416], [4.681, 6.44, 7.694], [5.763, 0.884, 2.458], [8.961, 1.2, 1.116], [3.839, 0.884, 5.632], [6.306, 4.653, 6.715], [2.094, 2.8, 1.514], [5.005, 6.369, 5.044], [0.981, 4.08, 9.671], [9.381, 8.123, 0.606], [1.48, 0.443, 0.49], [8.178, 5.269, 3.063], [9.226, 7.866, 3.286], [1.178, 6.856, 5.865], [3.676, 0.708, 9.066]], "Sc": [[7.977, 9.871, 0.041], [0.544, 2.295, 0.142], [8.129, 6.91, 4.72], [9.818, 9.725, 4.346], [4.719, 9.253, 10.184], [1.189, 4.663, 2.106], [1.852, 10.112, 8.683], [7.699, 9.045, 7.119]], "Si": [[3.617, 6.957, 8.78], [7.359, 4.954, 1.651], [0.5, 5.364, 5.663], [2.83, 10.089, 4.81], [4.992, 1.639, 9.21], [7.943, 1.48, 4.779], [10.212, 7.813, 2.009], [0.926, 5.238, 8.589], [8.752, 6.963, 9.764], [9.213, 4.322, 4.102], [0.716, 8.334, 6.389], [5.729, 6.15, 6.507], [6.672, 3.083, 6.916], [5.695, 2.383, 1.848], [4.668, 7.63, 4.063], [9.132, 1.453, 7.528], [4.424, 6.142, 1.466], [5.322, 1.091, 6.312], [6.623, 9.723, 2.827], [2.146, 10.062, 1.886], [8.644, 2.489, 2.078], [3.591, 3.315, 1.392]]}}, "run_times": ["a learned potential's quench at 7 K/ps in LAMMPS, 4 melts to a run, 4 runs (397 to 400 atoms): 3,496 to 4,926 s each on 4 vCPUs (AMD EPYC).", "a learned potential's quench of 6 small cells in LAMMPS (81 atoms): 208 s on 4 vCPUs (Intel Xeon).", "r²SCAN relaxation, 6 runs (81 atoms): 26 to 90 s each on 16 vCPUs (AMD EPYC, Intel Xeon).", "r²SCAN single point, 6 runs (81 atoms): 6 to 15 s each on 16 vCPUs (AMD EPYC, Intel Xeon).", "HSE06 single point, 6 runs (81 atoms): 12 to 22 s each on 16 vCPUs (AMD EPYC, Intel Xeon)."]}